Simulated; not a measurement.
{"film": "amorphous In–Ga–Zn oxide (In:Ga:Zn = 10:1:1)", "defect": "an oxygen vacancy", "series": "Oxygen vacancies in amorphous In–Ga–Zn oxide (In:Ga:Zn = 10:1:1), from site to site", "method": "Plane-wave PAW DFT in our DFT code, at the one k-point (¼, ¼, ¼) and at the film's own fixed lattice. r²SCAN found the structures, with the middle of a smooth cutoff at 330 eV in the searches and then at 540 eV. HSE06, DD-PBE0 and HISS are single points at those structures, at 510 eV. DD-PBE0 has 1/ε∞ = 0.25 of exact exchange, by the film's calculated ε∞, and HISS is a double range-separated hybrid. An even number of electrons was relaxed without spin, and then tested for a lower magnetic state in r²SCAN, but in the hybrids only at saddles with a narrow gap. \"HSE06, relaxed\" is no single point, but has each structure converged again in HSE06. At each charge DFT relaxed starting structures about the site, and for a full shell that stayed there a learned potential proposed more. The lowest form at the site was taken, which needn't be the lowest in the cell. Where hops were searched, it then settled, step by step, into any lower minimum that it reaches with its electrons kept, either over less than 0.2 eV or, if that minimum is no hop away, by a way no higher than its lowest hop. Values are for the settled form unless they say otherwise. A vacancy lies at that O site of the perfect film which is left over when all O are matched to those by the least movement, so it can move while trapped electrons stay on some of the same metals. An ionised one often settles at another site, and its main level then includes that move. Annealing, which wasn't done, would let an ionised one find lower sites and the glass close up further about it, and so raise its levels. A hop moves an O or H by over 1.5 Å to another site, or changes what an H is bonded to. It keeps any trapped electrons at every minimum and saddle on its way, and in r²SCAN has a barrier back of at least 0.15 eV. Its barrier is r²SCAN's highest saddle over the start, with no zero-point energy or correction for images. Where it has several, those within 0.1 eV of that one were tested too, and some lower ones, as where its prefactor is large. Its rate adds the waiting time over any of them that lengthens the wait by a quarter or more in some method. An untested one may still be the slowest. A rate is along that one way, and counts no time in any minimum but the start. A hop's end may fall further. A single hop may be undone, so these aren't the activation energies of diffusion. Climbing-image nudged elastic bands (NEBs) ran towards the likeliest neighbouring minima. A saddle was sought at each hump, and any that converged was relaxed down both sides, until saddles, or NEBs with no hump, joined the two ends, or a few rounds had run. The lowest hops found are given, with each sort of end in turn. Rates are from harmonic transition-state theory with quantum modes and no thermal expansion, times Skodje and Truhlar's tunnelling factor for a parabolic barrier. A prefactor is one saddle's rate divided by exp(−barrier/kT), so it includes the zero-point energy, which the barrier leaves out. Every method's rate has r²SCAN's prefactor, in which any other mode within 15 cm⁻¹ of zero counts as 15. The modes are the whole cell's, at the lower cutoff. Structures and charges are r²SCAN's. In, Ga and Zn count as bonded to O within 2.65, 2.35 and 2.5 Å, and to H within 2.45, 2.2 and 2.25. A bond to O is broken or made if it passes that by 0.15 Å on both sides. Coordinates are in Å from the O, the vacant site, the H or the middle of two H.", "film's_making": "The film is modelled by 7 cubic, periodic and stoichiometric cells of 177 atoms, with no surface and no hydrogen of their own. A learned potential cooled each from a melt, at 30 K/ps from 1,900 to 700 K, at no pressure. Most compositions were cooled more slowly, but those like this one then tend to crystallise. 1 more of this film's cells was dropped for beginning to crystallise. r²SCAN relaxed the cells to zero pressure, though a cube keeps a shear stress of about 1 GPa, and aged them: it put a vacancy (neutral, and +2) or a proton at each O, or a hydride beside each metal atom, relaxed, undid that and relaxed again, and kept any form that was over 0.04 eV lower with no O–O or metal–metal bond. A wider search can still find lower ones. A sputtered or ALD film isn't made so, and its structure may differ.", "known_errors": "At 34 sites r²SCAN's search was repeated with twice the effort and another seed. Of their 50 lowest barriers, 37 stayed within 0.05 eV. The rest moved by a median of 24%, and three several-fold, mostly as the defect began in another form. At the full cutoff and with opposite finite differences, 12 hops' r²SCAN prefactors moved by 0.08 of a decade (root mean square; 20%), but the harmonic approximation itself wasn't tested. Converged again in cells eight times as large, in r²SCAN at the lower cutoff, 61 barriers moved by 0.10 eV (root mean square; 12% of their mean), and most where the defect rearranges the film widely. Nine more had saddles whose filled level lay over r²SCAN's conduction edge or within 0.3 eV of it, and at least four of those ionised. Even with their electrons kept at the defect, the nine fell by 25% on average (17% in HSE06 at those structures), and two by over 75%. At the same structures, 31 r²SCAN barriers differed in VASP by 0.05 eV (root mean square; 6%). Against the RPA at the same structures, 36 barriers of defects with H were on average 12% lower in r²SCAN, and 7 to 8% in HSE06 and DD-PBE0, while HISS's scattered by 12%. For 24 of bare vacancies, the root mean square difference was 5% in HSE06 and DD-PBE0, 10% in r²SCAN and 14% in HISS. ", "lab_check": "We found no measured barrier or rate that is known to be this defect's, so these values are unchecked. Models of films' anneals and transistors' drift that were built on like calculations have missed their tests against measurements.", "cell": {"atoms": "In60 Ga6 Zn6 O105", "side_Å": 13.31, "film's_density_g/cm³": 6.57}, "site": "cell 2, site 77 (In2GaZn), an O that was chosen at random, apart from its cell's others", "charges": [{"charge": "+2", "start": {"vacant_O_site_in_the_perfect_film": {"its_metals_(and_how_many_O_each_has)": "Zn at 1.97 Å (4 O), In at 2.13 Å (6 O), Ga at 2.15 Å (5 O), In at 2.21 Å (5 O)", "Bader_charge_e": -1.29, "electron's_potential_energy_over_the_mean_at_O_eV": 0.16}}, "search": "12 relaxations at neighbouring places, 21 NEBs and 16 saddles", "hops": [{"hop": "the vacancy moves", "saddles_on_the_way": 1, "film's_change": {"furthest_move": "O by 1.76 Å", "move_over_0.5_Å": "3 O and 1 Zn", "bonds_broken": "4 In–O", "bonds_made": "3 In–O and 1 Zn–O"}, "saddle": {"its_unstable_mode_moves_most": "O", "moving_O's_metals": "Zn at 1.91 Å (4 O), In at 2.07 Å (5 O), In at 2.26 Å (6 O)", "atoms_within_3.5_Å_of_the_moving_O_xyz": "O 0.00 0.00 0.00; Zn 1.14 -1.17 1.00; In 0.16 2.04 -0.27; In -2.19 -0.33 -0.43; O -2.12 1.74 0.34; O -1.33 -1.85 -1.73; O 2.05 1.90 0.82; O 0.56 -2.99 0.38; In -1.69 1.30 2.34; O -2.54 -0.64 1.79; In 2.15 0.31 -2.60; O -2.40 0.56 -2.39; O 1.36 2.28 -2.18; O 3.19 -1.27 0.38; Ga 3.39 0.62 0.48; Ga -0.32 -3.24 -1.24", "imaginary_wavenumber_cm⁻¹": 90}, "end": {"metals_about_the_emptied_site": "In3Zn"}, "end_over_the_start_eV": {"r²SCAN": -0.19, "HSE06": -0.27, "DD-PBE0": -0.27, "HISS": -0.35, "HSE06, relaxed": -0.27}, "barrier_eV": {"r²SCAN": 0.42, "HSE06": 0.51, "DD-PBE0": 0.51, "HISS": 0.61, "HSE06, relaxed": 0.51}, "barrier's_range_across_methods": {"eV": 0.2, "percent_of_their_mean": 38}, "zero-point_change_eV": -0.02, "rates": {"100 °C": {"prefactor_THz": 14.0, "log10_of_the_rate_per_second": {"r²SCAN": 7.5, "HSE06": 6.3, "DD-PBE0": 6.2, "HISS": 4.8, "HSE06, relaxed": 6.2}, "range_in_decades": 2.6}, "250 °C": {"prefactor_THz": 13.0, "log10_of_the_rate_per_second": {"r²SCAN": 9.1, "HSE06": 8.2, "DD-PBE0": 8.2, "HISS": 7.2, "HSE06, relaxed": 8.2}, "range_in_decades": 1.9}, "400 °C": {"prefactor_THz": 12.0, "log10_of_the_rate_per_second": {"r²SCAN": 10.0, "HSE06": 9.3, "DD-PBE0": 9.3, "HISS": 8.5, "HSE06, relaxed": 9.3}, "range_in_decades": 1.5}}}, {"hop": "the vacancy moves", "saddles_on_the_way": 1, "at_the_highest": "a rearrangement on the way", "film's_change": {"furthest_move": "O by 2.00 Å", "move_over_0.5_Å": "7 O and 1 In", "bonds_broken": "5 In–O and 1 Zn–O", "bonds_made": "6 In–O and 1 Zn–O"}, "saddle": {"its_unstable_mode_moves_most": "O", "moving_O's_metals": "Zn at 1.87 Å (4 O), In at 2.23 Å (6 O), In at 2.24 Å (6 O)", "atoms_within_3.5_Å_of_the_moving_O_xyz": "O 0.00 0.00 0.00; Zn 1.58 -0.96 0.25; In -1.08 1.45 1.31; In -1.76 0.00 -1.37; O -2.48 -0.18 0.78; O -1.39 2.10 -0.74; In -1.37 -1.98 1.35; In 0.60 2.50 -1.23; O 1.10 -2.71 -0.58; O -0.58 -1.31 -2.63; O 0.19 -1.68 2.69; O 2.35 2.15 -0.12; O 2.56 -0.51 1.92; O 0.44 1.34 2.93", "imaginary_wavenumber_cm⁻¹": 158}, "end": {"metals_about_the_emptied_site": "In2Ga"}, "end_over_the_start_eV": {"r²SCAN": -0.29, "HSE06": -0.29, "DD-PBE0": -0.29, "HISS": -0.3, "HSE06, relaxed": -0.29}, "barrier_eV": {"r²SCAN": 0.9, "HSE06": 1.0, "DD-PBE0": 1.01, "HISS": 1.13, "HSE06, relaxed": 1.0}, "barrier's_range_across_methods": {"eV": 0.23, "percent_of_their_mean": 23}, "zero-point_change_eV": -0.02, "rates": {"100 °C": {"prefactor_THz": 5.5, "log10_of_the_rate_per_second": {"r²SCAN": 0.6, "HSE06": -0.8, "DD-PBE0": -0.9, "HISS": -2.5, "HSE06, relaxed": -0.7}, "range_in_decades": 3.2}, "250 °C": {"prefactor_THz": 5.2, "log10_of_the_rate_per_second": {"r²SCAN": 4.1, "HSE06": 3.0, "DD-PBE0": 3.0, "HISS": 1.8, "HSE06, relaxed": 3.1}, "range_in_decades": 2.3}, "400 °C": {"prefactor_THz": 5.1, "log10_of_the_rate_per_second": {"r²SCAN": 6.0, "HSE06": 5.2, "DD-PBE0": 5.2, "HISS": 4.2, "HSE06, relaxed": 5.3}, "range_in_decades": 1.8}}}, {"hop": "the vacancy moves", "saddles_on_the_way": 3, "at_the_highest": "a rearrangement on the way", "film's_change": {"furthest_move": "O by 4.12 Å", "move_over_0.5_Å": "9 O, 1 In and 1 Zn", "bonds_broken": "8 In–O and 2 Zn–O", "bonds_made": "7 In–O and 2 Zn–O"}, "saddle": {"its_unstable_mode_moves_most": "O", "moving_O's_metals": "In at 1.98 Å (5 O), In at 2.22 Å (6 O), In at 2.25 Å (6 O)", "atoms_within_3.5_Å_of_the_moving_O_xyz": "O 0.00 0.00 0.00; In 0.92 1.73 -0.34; In -0.96 0.27 1.98; In -1.71 -1.36 -0.51; O -0.50 -1.76 1.52; Zn 1.38 -1.85 1.03; O -1.80 -0.18 -2.36; O -0.26 2.26 1.97; O 2.65 1.28 0.72; O -0.48 -2.48 -1.84; O -2.91 -0.49 1.09", "imaginary_wavenumber_cm⁻¹": 93}, "end": {"metals_about_the_emptied_site": "In3"}, "end_over_the_start_eV": {"r²SCAN": -0.25, "HSE06": -0.31, "DD-PBE0": -0.31, "HISS": -0.42}, "barrier_eV": {"r²SCAN": 0.9, "HSE06": 0.77, "DD-PBE0": 0.77, "HISS": 0.59, "HSE06, relaxed": 0.78}, "barrier's_range_across_methods": {"eV": 0.31, "percent_of_their_mean": 41}, "zero-point_change_eV": 0.05, "other_saddles_that_slow_it": [{"over_r²SCAN's_highest_eV": {"r²SCAN": -0.01, "HSE06": 0.24, "DD-PBE0": 0.24, "HISS": 0.54}, "imaginary_wavenumber_cm⁻¹": 158, "zero-point_change_eV": -0.02, "prefactor_THz": {"100 °C": 5.5, "250 °C": 5.2, "400 °C": 5.1}}], "rates": {"100 °C": {"prefactor_THz": 1.2, "log10_of_the_rate_per_second": {"r²SCAN": -0.2, "HSE06": -0.8, "DD-PBE0": -0.9, "HISS": -2.6, "HSE06, relaxed": -1.0}, "range_in_decades": 2.4}, "250 °C": {"prefactor_THz": 1.5, "log10_of_the_rate_per_second": {"r²SCAN": 3.4, "HSE06": 3.0, "DD-PBE0": 3.0, "HISS": 1.8, "HSE06, relaxed": 2.9}, "range_in_decades": 1.6}, "400 °C": {"prefactor_THz": 1.7, "log10_of_the_rate_per_second": {"r²SCAN": 5.4, "HSE06": 5.2, "DD-PBE0": 5.1, "HISS": 4.2, "HSE06, relaxed": 5.1}, "range_in_decades": 1.1}}, "notes": ["At the end, relaxing in HSE06 led to another structure, with a move of 0.6 Å, so that has no value.", "Its rates count the other saddle given too, while the barrier and the prefactor beside them are those of r²SCAN's highest alone. A height over it is from single points at both saddles, as the search left them, with spin tested only at a narrow gap. Relaxed HSE06 takes HSE06's."]}]}], "note_on_the_runs": "A run of rough relaxations has up to four, with the time of all and the steps of the longest.", "run_times": ["rough r²SCAN relaxations of a search, in our DFT code, 3 runs (176 atoms): 278 to 340 s each on 8 vCPUs (AMD EPYC).", "rough r²SCAN bands, with their saddles and descents, in our DFT code, 21 runs (176 atoms): 120 to 904 s each on 8 vCPUs (AMD EPYC).", "r²SCAN saddle search and single point, in our DFT code, 3 runs (176 atoms): 332 to 513 s each on 8 vCPUs (AMD EPYC).", "single points in HSE06, DD-PBE0, HISS, with the search for lower states, in our DFT code, 6 runs (176 atoms): 39 to 71 s each on one H200.", "HSE06 saddle search and single point, in our DFT code, 3 runs (176 atoms): 35 to 41 s each on one H200.", "r²SCAN relaxation and single point, in our DFT code, 3 runs (176 atoms): 284 to 334 s each on 8 vCPUs (AMD EPYC).", "HSE06 relaxation and single point, in our DFT code, 3 runs (176 atoms): 23 to 27 s each on one H200.", "the whole cell's rough r²SCAN force constants, by finite differences, in our DFT code, 4 runs (176 atoms): 218 to 260 s each on one H200.", "single points in r²SCAN, HSE06, DD-PBE0, HISS, with the search for lower states, in our DFT code, 2 runs (176 atoms): 47 to 51 s each on one H100."]}